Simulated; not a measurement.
{"property": "ideal shear strength", "host": "InSb", "host_structure": "zinc-blende", "load": "shear on (1 1 1) along [1 -1 0]", "series": ["Ideal strengths of zinc-blende InSb", "The ideal strength of zinc-blende crystals in shear on (1 1 1) along [1 -1 0]"], "definition": "The crystal's (1 1 1) planes, whose normal is z, are sheared evenly towards [1 -1 0], which is x, with its atoms and the other five stresses relaxed. The ideal strength is the first peak of the true stress against the engineering strain, along a path that keeps the cell's periodicity and the symmetry that the load leaves. It is an upper bound for a crystal with no defects, and real ones usually fail far below it.", "method": "r²SCAN, PBEsol and RPBE each relaxed the crystal and followed its own path, in VASP 6.6.1 (a patched build), in a cell of 2 atoms with 4,096 k-points and Gaussian smearing of 0.1 eV. All values are from plane waves to 600 eV and the PAW datasets In_d_GW and Sb_d_GW. Stresses were corrected for the basis's Pulay stress. An optimiser of ours relaxed whatever the load's symmetry leaves free, until what was left should change the stress by about 1% or 0.02 GPa, though a point, even the peak, can be some 6% high where the crystal is about to give way. The highest point was then nudged, within that symmetry, and relaxed again more tightly. A fall of under 2% or 0.03 GPa isn't counted as a peak. The peak is the highest calculated point, so its strain can be off by half a step, and its stress can be about 2% low. HSE06 is a single point at r²SCAN's peak, on 108 k-points. Its stress is the slope of its energy along that path, with r²SCAN's change to the finer mesh added, so it only estimates its own peak. The runs had no spin, and at the highest stress a start from parallel moments found no lower state. r²SCAN's path was tested near its highest stress, and further back if it was unstable there. The test took the phonons by finite displacements (Phonopy), at the 16 wavevectors of a supercell of 32 atoms with 30 k-points, and long waves in every direction from the elastic constants under that stress. It misses instabilities at other wavevectors, and any that has healed by that strain. Wavevectors are in the conventional cell's reciprocal vectors. Gaps are those on the k-mesh. There is no spin–orbit coupling, zero-point motion or temperature.", "known_errors": "On the cases calculated so far, the main method missed its check against published measurements, most of them taken from abstracts or at second hand: a crystal's lowest limit in shear differed from the stress at an indenter's first pop-in by 38% (1.9 GPa) at the median of 22 crystals, and was the higher in 12, and the order was right in 83% of the pairs whose measurements differ by over 30%. In a sample of cases, a finer k-mesh with less smearing moved most peaks by under 1%, but several metals' by up to 7%. Where a curve pauses, the mesh can also decide whether that pause counts as the first peak, and so change the value severalfold. Single points in a second code, our DFT code, on the same structures gave most peak stresses within 2%, and all over 1 GPa within 6%. Where PBEsol's peak was estimated in the same way as HSE06's, as a test, it missed that functional's own by 1% at the median, but by over 10% in a few cases.", "peak_stress_GPa": {"r2SCAN": 3.24, "PBEsol": 2.67, "RPBE": 2.86, "HSE06": 3.66}, "agreement": "The methods span 0.99 GPa, or 32% of their mean size.", "strain_at_the_peak_percent": {"r2SCAN": 28.0, "PBEsol": 24.5, "RPBE": 30.0}, "how_the_path_ends": {"r2SCAN, PBEsol and RPBE": "The stress passes through a smooth peak."}, "earlier_instability": "In r²SCAN no tested phonon or long wave is clearly unstable at a strain of 24.5%, where the stress is 97% of its highest.", "peak_stress_over_modulus_under_this_load_r2SCAN": 0.182, "unstrained_crystal": {"space_group": "F-43m (216)", "conventional_cell_to_which_the_indices_refer": {"r2SCAN": {"a_ang": 6.558}, "PBEsol": {"a_ang": 6.518}, "RPBE": {"a_ang": 6.716}}, "modulus_under_this_load_from_the_elastic_constants_r2SCAN_GPa": 17.8, "the_same_from_a_parabola_through_the_path's_first_three_points_r2SCAN_GPa": 17.3, "structure_r2SCAN": {"cell_ang": [[-2.319, -1.339, 3.786], [2.319, -1.339, 3.786], [0.0, 2.677, 3.786]], "atoms_ang": ["In 0.000 0.000 0.000", "Sb 0.000 0.000 2.840"]}}, "path_r2SCAN": {"columns": ["strain_percent", "stress_GPa", "energy_meV_per_atom", "volume_change_percent", "strain_along_z_percent", "the_In–Sb_bond_that_stretches_most_ang", "gap_eV"], "rows": ["0.0 | 0.0 | 0.0 | 0.0 | 0.0 | 2.84 | 0.0", "1.4 | 0.25 | 0.4 | 0.0 | 0.0 | 2.84 | 0.0", "3.5 | 0.62 | 2.4 | 0.0 | 0.0 | 2.841 | 0.0", "7.0 | 1.23 | 9.6 | -0.1 | 0.0 | 2.845 | 0.09", "10.5 | 1.78 | 21.4 | -0.2 | 0.1 | 2.851 | 0.13", "14.0 | 2.26 | 37.2 | -0.5 | 0.2 | 2.859 | 0.09", "17.5 | 2.65 | 56.8 | -0.8 | 0.2 | 2.869 | 0.0", "21.0 | 2.96 | 79.2 | -1.2 | 0.1 | 2.881 | 0.0", "24.5 | 3.15 | 103.9 | -1.7 | -0.1 | 2.894 | 0.0", "28.0 | 3.24 | 130.0 | -2.4 | -0.4 | 2.906 | 0.0", "31.5 | 3.22 | 156.6 | -3.4 | -0.8 | 2.917 | 0.0", "35.0 | 3.04 | 182.4 | -4.6 | -1.5 | 2.927 | 0.0"]}, "tests_of_stability_r2SCAN": {"columns": ["strain_percent", "lowest_phonon", "stiffness_of_the_softest_long_wave_GPa"], "rows": ["24.5 | 0.95 THz at q = (0, 0.5, 0.5) | 3.5"]}, "path_PBEsol_strain_percent_and_stress_GPa": "0.0 0.0; 1.4 0.22; 3.5 0.58; 7.0 1.13; 10.5 1.63; 14.0 2.05; 17.5 2.38; 21.0 2.58; 24.5 2.67; 28.0 2.61", "path_RPBE_strain_percent_and_stress_GPa": "0.0 0.0; 1.4 0.22; 3.5 0.53; 7.0 1.05; 10.5 1.52; 14.0 1.93; 17.5 2.27; 21.0 2.53; 24.5 2.71; 28.0 2.84; 30.0 2.86; 31.5 2.86; 33.2 2.78; 35.0 2.7", "at_the_highest_stress_r2SCAN": {"space_group": "P1 (1)", "stresses_xx_yy_zz_yz_xz_xy_GPa_tension_positive": [0.0, -0.01, 0.01, 0.0, 3.24, 0.0], "bonds_in_the_cell_with_their_lengths_unstrained_and_here_ang": ["1 In–Sb: 2.84 to 2.91", "1 In–Sb: 2.84 to 2.90", "1 In–Sb: 2.84 to 2.84", "1 In–Sb: 2.84 to 2.82"], "structure": {"cell_ang": [[-1.284, -1.729, 3.773], [3.186, -1.729, 3.773], [1.278, 2.351, 3.773]], "atoms_ang": ["In -0.052 -0.002 0.040", "Sb 0.847 -0.275 2.790"]}}, "gaps_there_on_HSE06's_mesh_eV": {"HSE06": 0.27, "r2SCAN": 0.09}, "run_times": ["r²SCAN relaxation of the crystal, in VASP (2 atoms): 274 s on 16 vCPUs (AMD EPYC).", "r²SCAN relaxations along the path, in VASP, 7 runs (2 atoms): 1,350 to 2,721 s each on 16 vCPUs (AMD EPYC, Intel Xeon).", "r²SCAN single point at the peak, and a trial of moments, in VASP (2 atoms): 2,346 s on 16 vCPUs (AMD EPYC).", "HSE06 single point at the peak, in VASP (2 atoms): 1,759 s on 32 vCPUs (AMD EPYC).", "r²SCAN single point at the peak, in VASP (2 atoms): 26 s on 16 vCPUs (AMD EPYC).", "r²SCAN phonons and stiffness of the unstrained crystal, in VASP (32 atoms): 2,986 s on 32 vCPUs (AMD EPYC).", "r²SCAN phonons and stiffness of the strained crystal, in VASP (32 atoms): 32,471 s on 32 vCPUs (Intel Xeon).", "PBEsol relaxation of the crystal, in VASP (2 atoms): 51 s on 16 vCPUs (AMD EPYC).", "PBEsol relaxations along the path, in VASP, 4 runs (2 atoms): 970 to 1,486 s each on 16 vCPUs (AMD EPYC).", "RPBE relaxation of the crystal, in VASP (2 atoms): 75 s on 16 vCPUs (AMD EPYC).", "RPBE relaxations along the path, in VASP, 5 runs (2 atoms): 759 to 2,004 s each on 16 vCPUs (AMD EPYC, Intel Xeon)."]}